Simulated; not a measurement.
{"formula": "ScNiAlN", "space_group": "P4/nmm", "property": "Bader charges", "method": {"name": "r²SCAN, with Bader's analysis of the density", "program": "our DFT code", "known_error": "In our tests on over 100 crystals, our DFT code's and VASP's mean charges of an element differed by 0.01 e in the median, and by about 0.3 e at most, in perchlorates, where our DFT code's match a calculation with all the electrons."}, "notes": ["A Bader charge is not an oxidation state: in a salt it's usually smaller, and in an alloy it also counts how the atoms share the space.", "Our own script averages the atoms' charges, and gives any maximum of the density on a bond between two like atoms of a non-metal or metalloid to those atoms.", "Electrons between the atoms, as in an electride, count as an atom's unless the density has a maximum there."], "caution": "The crystal's structure or ground state is in some doubt; see the notes after the results.", "structure": {"origin_choice": 2, "cell": {"a": 3.351, "c": 9.131}, "sites": [["Sc", "2c", 0.25, 0.25, 0.3838], ["Ni", "2a", 0.75, 0.25, 0], ["Al", "2c", 0.25, 0.25, 0.8211], ["N", "2c", 0.25, 0.25, 0.6145]], "relaxed_in": "r²SCAN", "starting_structure": "a guess, made by putting other elements into a structure that a learned potential had relaxed, and scaling its cell"}, "values": {"mean_charges_e": {"Sc": 1.77, "Ni": -1.38, "Al": 1.8, "N": -2.19}, "mean_basin_volumes_Å3": {"Sc": 10.0, "Ni": 17.9, "Al": 7.5, "N": 15.8}}, "ground_state": {"method": "r²SCAN", "program": "our DFT code", "energy_above_hull_meV_per_atom": 380, "magnetic_order": "none"}, "notes_on_the_results": {"notes": ["The remaining notes are on the crystal's structure and ground state.", "The crystal's relaxation moved far from the starting structure."]}, "run_times": {"this_property": ["Our DFT code, r²SCAN single point with Bader charges (8 atoms, 864 k-points): 20 s on 4 vCPUs (AMD EPYC)."]}}